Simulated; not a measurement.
{"formula": "Sc4IrBi2", "space_group": "I4/mcm", "property": "Bader charges", "method": {"name": "r²SCAN, with Bader's analysis of the density", "program": "our DFT code", "known_error": "In our tests on over 100 crystals, our DFT code's and VASP's mean charges of an element differed by 0.01 e in the median, and by about 0.3 e at most, in perchlorates, where our DFT code's match a calculation with all the electrons."}, "notes": ["A Bader charge is not an oxidation state: in a salt it's usually smaller, and in an alloy it also counts how the atoms share the space.", "Our own script averages the atoms' charges, and gives any maximum of the density on a bond between two like atoms of a non-metal or metalloid to those atoms.", "Electrons between the atoms, as in an electride, count as an atom's unless the density has a maximum there.", "The values leave out spin–orbit coupling."], "caution": "The crystal's structure or ground state is in some doubt; see the notes after the results.", "values": {"mean_charges_e": {"Sc": 1.49, "Ir": -2.62, "Bi": -1.67}, "mean_basin_volumes_Å3": {"Sc": 12.8, "Ir": 29.4, "Bi": 45.5}}, "structure": {"cell": {"a": 11.081, "c": 5.585}, "sites": [["Sc", "16k", 0.0798, 0.1974, 0], ["Ir", "4a", 0, 0, 0.25], ["Bi", "8h", 0.1441, 0.6441, 0]], "relaxed_in": "r²SCAN", "starting_structure": "a guess, made by putting other elements into another crystal's structure, and relaxing or resizing it with learned potentials"}, "ground_state": {"method": "r²SCAN", "program": "our DFT code", "energy_above_hull_meV_per_atom": 0, "magnetic_order": "ferromagnetic", "kind_of_order_is_decided_in_this_method": false}, "notes_on_the_results": {"notes": ["The remaining notes are on the crystal's structure and ground state.", "DFT often gives a metal weak moments that the real one lacks, so this one's may not be real.", "Spin–orbit coupling takes the ground state's density of states at the Fermi level from 0.33 to 0.58 per eV per atom. So large a change may come from a sharp peak, and is then unreliable."]}, "run_times": {"this_property": ["Our DFT code, r²SCAN single point with Bader charges (14 atoms, 320 k-points, spin-polarised): 44 s on 16 vCPUs (AMD EPYC)."]}}